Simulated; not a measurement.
{"material": "amorphous Si₅₁Mg₂₂Y₁₆Sc₁₁ oxide", "family": "silicate, aluminate and oxynitride glasses", "design": {"Al": 0, "Mg": 22, "Sr": 0, "La": 0, "Y": 16, "Sc": 11, "Ta": 0, "Ti": 0, "nitrogen": 0}, "nominal_atomic_percent": {"Si": 19.28, "Mg": 8.32, "Y": 6.05, "Sc": 4.16, "O": 62.19}, "method": "One small cell of this glass, which a learned potential quenched from the melt. r²SCAN in the DFT code relaxed the atoms without spin, in a cell whose volume the potential had set, and HSE06 was run on the result. A gap lies between a cell's highest filled and lowest empty levels at Γ, so tail and defect states count. The formation energy is from the elements' crystals and O₂ and N₂ molecules, with no correction. The quench is many orders of magnitude faster than any real melt's, and the glass has no hydrogen or pores, so a deposited film may be denser or lighter. This composition may crystallise or unmix when it is really melted.", "check_against_measurements": "None of these values has been checked against measurements.", "atoms_in_the_cell": {"Mg": 7, "O": 49, "Sc": 3, "Si": 15, "Y": 5}, "shows_crystalline_order": false, "formation_energy_ev_per_atom": -3.154, "r2scan_gap_ev": 4.629, "hse06_gap_ev": 5.719, "relaxation": {"converged": true, "steps": 7, "energy_change_ev": -0.105, "largest_force_left_ev_per_angstrom": 0.042}, "structure_from_the_learned_potential": {"cubic_cell_side_angstrom": 10.098, "positions_angstrom": {"Mg": [[2.435, 6.0, 0.157], [0.775, 3.629, 5.206], [6.684, 2.23, 2.446], [5.765, 4.619, 5.999], [3.182, 8.635, 3.167], [1.6, 1.467, 3.05], [0.76, 6.791, 4.53]], "O": [[0.732, 3.193, 1.527], [6.979, 9.059, 0.069], [3.636, 9.288, 6.586], [5.115, 2.796, 4.059], [2.554, 0.122, 4.31], [1.247, 8.069, 3.076], [9.078, 8.233, 1.617], [5.116, 0.791, 9.777], [9.58, 6.037, 7.992], [8.092, 1.121, 1.787], [3.382, 7.182, 4.625], [1.319, 8.371, 5.965], [8.641, 1.18, 6.364], [8.648, 9.765, 4.29], [2.4, 10.0, 9.039], [0.689, 1.79, 9.149], [2.332, 5.303, 1.966], [1.435, 0.704, 6.769], [6.025, 9.641, 7.734], [9.962, 9.402, 8.442], [9.953, 3.58, 7.063], [8.428, 3.554, 9.838], [5.474, 0.655, 2.263], [9.117, 6.917, 5.487], [5.35, 8.069, 3.151], [1.543, 5.399, 6.429], [6.12, 3.865, 8.964], [7.43, 2.017, 4.264], [7.685, 1.238, 8.947], [2.28, 3.354, 3.642], [5.561, 7.816, 5.818], [6.201, 2.718, 6.484], [0.714, 0.245, 1.688], [0.049, 1.991, 4.289], [5.613, 0.366, 5.266], [3.542, 9.316, 1.152], [1.423, 4.758, 9.075], [4.462, 5.189, 7.419], [6.316, 3.864, 1.525], [1.329, 8.024, 0.512], [3.905, 4.657, 0.036], [0.32, 4.992, 3.735], [7.539, 4.985, 6.677], [3.567, 2.845, 8.417], [5.366, 5.538, 4.266], [7.344, 5.949, 0.156], [7.806, 7.666, 7.509], [3.237, 7.48, 9.111], [3.33, 1.938, 1.347]], "Sc": [[2.274, 2.966, 9.891], [7.973, 2.844, 7.679], [9.343, 1.899, 0.575]], "Si": [[2.674, 8.724, 9.953], [2.228, 9.729, 5.798], [4.377, 0.711, 1.107], [5.979, 1.951, 5.103], [7.067, 4.379, 0.149], [4.509, 4.129, 8.688], [1.284, 4.267, 2.661], [5.009, 7.105, 4.386], [0.504, 8.745, 1.831], [0.611, 4.869, 7.687], [8.809, 1.239, 4.734], [1.017, 0.426, 8.35], [5.265, 9.348, 6.375], [6.509, 0.168, 9.183], [8.401, 6.314, 6.801]], "Y": [[4.288, 4.188, 2.608], [9.178, 9.033, 6.391], [3.139, 6.887, 6.9], [8.531, 7.57, 9.629], [7.231, 9.281, 2.397]]}}, "structure_relaxed_by_dft": {"cubic_cell_side_angstrom": 10.098, "positions_angstrom": {"Mg": [[2.453, 5.952, 0.151], [0.775, 3.621, 5.214], [6.655, 2.225, 2.432], [5.8, 4.661, 6.035], [3.172, 8.652, 3.195], [1.607, 1.491, 3.049], [0.741, 6.786, 4.545]], "O": [[0.758, 3.191, 1.564], [6.992, 9.075, 0.051], [3.625, 9.293, 6.585], [5.122, 2.762, 3.971], [2.537, 0.128, 4.324], [1.25, 8.057, 3.098], [9.075, 8.246, 1.641], [5.11, 0.79, 9.764], [9.605, 6.049, 8.01], [8.085, 1.143, 1.77], [3.379, 7.176, 4.639], [1.317, 8.351, 5.974], [8.624, 1.218, 6.354], [8.633, 9.787, 4.286], [2.363, 9.975, 9.039], [0.691, 1.786, 9.15], [2.364, 5.305, 1.975], [1.388, 0.68, 6.764], [6.013, 9.647, 7.712], [9.931, 9.395, 8.456], [9.954, 3.586, 7.06], [8.448, 3.549, 9.856], [5.471, 0.62, 2.244], [9.112, 6.924, 5.502], [5.313, 8.059, 3.137], [1.541, 5.403, 6.443], [6.148, 3.867, 8.948], [7.432, 2.033, 4.242], [7.649, 1.25, 8.913], [2.318, 3.355, 3.642], [5.567, 7.842, 5.803], [6.165, 2.748, 6.444], [0.719, 0.241, 1.726], [0.047, 1.998, 4.281], [5.605, 0.386, 5.249], [3.525, 9.296, 1.142], [1.442, 4.726, 9.075], [4.462, 5.198, 7.437], [6.313, 3.864, 1.504], [1.305, 8.002, 0.537], [3.933, 4.63, 0.049], [0.354, 4.991, 3.746], [7.564, 4.985, 6.714], [3.599, 2.853, 8.398], [5.381, 5.553, 4.306], [7.363, 5.944, 0.157], [7.817, 7.663, 7.525], [3.198, 7.45, 9.119], [3.326, 1.912, 1.318]], "Sc": [[2.306, 2.929, 9.851], [7.961, 2.824, 7.656], [9.373, 1.94, 0.625]], "Si": [[2.632, 8.705, 9.962], [2.208, 9.719, 5.808], [4.371, 0.687, 1.094], [5.981, 1.965, 5.063], [7.088, 4.374, 0.145], [4.542, 4.133, 8.696], [1.32, 4.271, 2.683], [4.999, 7.117, 4.39], [0.497, 8.748, 1.866], [0.61, 4.863, 7.7], [8.804, 1.257, 4.729], [0.986, 0.417, 8.35], [5.249, 9.366, 6.357], [6.492, 0.164, 9.159], [8.417, 6.317, 6.826]], "Y": [[4.313, 4.216, 2.577], [9.158, 9.036, 6.387], [3.123, 6.881, 6.893], [8.553, 7.577, 9.64], [7.245, 9.3, 2.383]]}}, "run_times": ["a learned potential's quench at 7 K/ps in LAMMPS, 4 melts to a run, 4 runs (397 to 402 atoms): 4,968 to 5,038 s each on 4 vCPUs (AMD EPYC).", "a learned potential's quench of 6 small cells in LAMMPS (79 atoms): 217 s on 4 vCPUs (AMD EPYC).", "r²SCAN relaxation, 6 runs (77 to 82 atoms): 28 to 127 s each on 16 vCPUs (AMD EPYC, Intel Xeon).", "r²SCAN single point, 6 runs (77 to 82 atoms): 6 to 12 s each on 16 vCPUs (AMD EPYC).", "HSE06 single point, 6 runs (77 to 82 atoms): 13 to 25 s each on 16 vCPUs (AMD EPYC)."]}